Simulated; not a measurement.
{"material": "C2/m As₂Te₃(100) on Cm B₄C(010)", "family": "junctions of semiconductors and insulators", "design": {"substrate": "B4C", "film": "As2Te3", "fit": 1}, "method": "One abrupt interface between two stoichiometric slabs in vacuum, at 0 K, with the film strained to the substrate. Indices are on the axes of each space group's standard setting. Each crystal was relaxed beforehand in r²SCAN+rVV10 in VASP. The learned potential PET-MAD ranked its faces and endings, and with D3 chose the arrangement, and but for magnetic metals and some other magnets set the film's thinning and inner displacements and each slab's far face, which DFT holds as they are. r²SCAN+rVV10 in our DFT code (PAW, 480 eV, dipole correction) relaxed up to 6 Å on each side of the interface, and the same atoms of each slab alone, for up to three pairs of endings. The values are those of the pair with the highest work of separation less the cost of its two cuts, which is the potential's less what the bare slabs gain in DFT. That pair's bare substrate is then looked up in a table, made once beforehand, of the slabs that this library's calculations relaxed for the same cut of that face. The lowest in the same cell and on the same k-mesh is taken, unless one on another mesh, or in a smaller cell that tiles this one, is clearly lower. Any with more paired anions is passed over. The table's slab is run as it stands, in this cell and on this k-mesh, and here it's 0.28 J/m² lower than the search's own. So the work of separation, the substrate's bare levels and the dipole are that slab's. The bare film is the search's own, and may not be its lowest. The field that carries the joined cell's band edges to the interface is still fitted with the search's own slab. Band edges are those of the unstrained bulk crystals in HSE06, plus any spin–orbit shift, lined up by the atoms' potentials in each slab's middle, and followed to the interface along any field there. The spin–orbit shifts of As₂Te₃ are HSE06's own, on that build. They're how far the whole zone's edges move, against the mean potential, when the coupling is turned on.", "check_against_measurements": {"summary": "The valence offsets were compared with published measurements on 103 pairs, whatever face was measured, and the conduction offsets on 40, many of them derived from measured gaps. They were 0.91 and 0.93 eV off (root mean square). Half of the valence offsets were within 0.38 eV, but 19 missed by over 1 eV, and the worst by 3.9 eV. Sorted afterwards, those with a face that is said to be made neutral by a partly filled plane, or with a warning of a field, did no better than predicting no change, and those with a gap of over 6 eV were about 1.2 eV off. The work and the dipole are unchecked. About a fifth of the library was added after this comparison: most of its magnets, ordered alloys and semimetals, every crystal of over 24 atoms, and those with Pr, Nd or a noble gas.", "properties": {"valence offset": {"bar": "missed, with a mean error in a change of 0.92 eV, against a bar of 0.35 and 1.76 for predicting no change", "least_change_taken_as_resolved": "0.95 eV"}, "conduction offset": {"bar": "missed, with a mean error in a change of 0.70 eV, against a bar of 0.35 and 1.42 for predicting no change", "least_change_taken_as_resolved": "0.95 eV"}}}, "known_limit": "Our DFT code often warns that a k-mesh, which is shifted off Γ, lacks the crystal's symmetry. For 107 bulk crystals with that warning, the HSE06 gaps were within 0.1 eV of VASP's. Its effect on the slabs is untested.", "warnings": ["B₄C is a small ordered cell, which stands for a crystal whose mixed atoms are usually disordered. Its gap and band edges may differ from a random one's by a few tenths of an eV.", "Real boron carbide's gap is much narrower than any ordered cell's.", "Nothing tests how far the two crystals would react in time, or whether this interface could be grown. Other faces, endings or oxygen contents can give very different values."], "caution": "Some of these results are doubtful; see the notes after them.", "substrate": {"formula": "B4C", "space_group": "Cm", "lattice_lengths_A": [8.747, 5.592, 5.041], "face": "(010)", "cells_in_the_ending": 1, "outer_planes_before_relaxing": "B₂, B₂ at 0.5 Å, B₄C₃ at 1.4 Å, B₂ at 2.3 Å", "on_the_relaxed_bare_face": "each element's outermost atom lies at a depth of 0.0 Å for B and 1.2 Å for C", "hse06_gap_eV": 3.78, "r2scan_rvv10_gap_without_spin_orbit_coupling_eV": 3.19, "spin_orbit_coupling_included": false, "bare_ionisation_energy_eV": 6.37, "bare_electron_affinity_eV": 2.59}, "film": {"formula": "As2Te3", "space_group": "C2/m", "lattice_lengths_A": [14.653, 4.022, 10.022], "face": "(100)", "cells_in_the_ending": 1, "outer_planes_before_relaxing": "Te, AsTe at 1.3 Å, AsTe at 2.6 Å", "on_the_relaxed_bare_face": "each element's outermost atom lies at a depth of 0.0 Å for Te and 1.2 Å for As", "note": "The lattice lengths are the unstrained crystal's, and the bare levels the strained film's.", "hse06_gap_eV": 0.58, "r2scan_rvv10_gap_without_spin_orbit_coupling_eV": 0.57, "spin_orbit_coupling_included": true, "bare_ionisation_energy_eV": 4.8, "bare_electron_affinity_eV": 4.22}, "fit": "3 cells of As₂Te₃(100) on 3 of B₄C(010), with [001] along [102], in 115.9 Å² and 390 atoms; the film is strained by +0.4% and −4.5% in the plane and +1.9% along its normal", "values": {"valence_offset_eV": 1.5, "conduction_offset_eV": -1.7, "work_of_separation_J_per_m2": 1.69, "shortest_distance_across_A": 2.04, "interface_dipole_eV": -0.07, "alignment": "straddling (type I), with the lower conduction edge in As₂Te₃ and the higher valence edge in As₂Te₃"}, "standard_errors": {}, "definitions": {"valence_offset_eV": "The film's valence edge less the substrate's.", "conduction_offset_eV": "The film's conduction edge less the substrate's.", "work_of_separation_J_per_m2": "The energy to part the interface into two relaxed slabs, with the film still strained.", "shortest_distance_across_A": "The shortest distance between an atom of the substrate and one of the film.", "interface_dipole_eV": "How far joining raises the film's levels against the substrate's, from where a common vacuum level puts them."}, "search": ["the learned potential PET-MAD, with D3's dispersion, relaxed 32 placings of 2 pairs of endings, and has a work of separation of 1.85 J/m² for this one, against its own bare slabs", "B₄C ends, before relaxing and in one cell of its face, in B₂, B₂ at 0.5 Å, B₄C₃ at 1.4 Å, B₂ at 2.3 Å", "As₂Te₃ ends, before relaxing and in one cell of its face, in Te, AsTe at 1.3 Å, AsTe at 2.6 Å"], "other_endings": ["with B₄C ending in B, B₂ at 0.5 Å, B at 1.0 Å, B₄C₃ at 1.9 Å (the cut goes through a plane of B₂, and leaves it partly filled, with B), the search's own cells rank 1.27 J/m² behind in the same DFT, and that pair was taken no further"], "bonding": "shortest distance across 2.04 Å (As–B, the film's atom first); contacts within 1.17 times their covalent radii and 0.7 Å of both atoms' shortest: As–B 6.0 per nm² at 2.04–2.17 Å, Te–B 4.3 per nm² at 2.18–2.28 Å, Te–C 2.6 per nm² at 2.23–2.32 Å", "structure": {"cell_A": [[5.872, 7.666, 0.0], [-9.252, 7.666, 0.0], [0.0, 0.0, 60.48]], "symbols": "B B B B B B B B C C C B B B B B B B B B B B B C C C B B B B B B B B B B B B C C C B B B B B B B B B B B B C C C B B B B B B B B B B B B C C C B B B B B B B B B B B B C C C B B B B B B B B B B B B C C C B B B B B B B B B B B B C C C B B B B B B B B B B B B C C C B B B B B B B B B B B B C C C B B B B B B B B B B B B C C C B B B B B B B B B B B B C C C B B B B B B B B B B B B C C C B B B B B B B B B B B B C C C B B B B B B B B B B B B C C C B B B B B B B B B B B B C C C B B B B B B B B B B B B C C C B B B B B B B B B B B B C C C B B B B Te As Te As Te Te As Te As Te Te As Te As Te Te As Te As Te Te As Te As Te Te As Te As Te Te As Te As Te Te As Te As Te Te As Te As Te Te As Te As Te Te As Te As Te Te As Te As Te Te As Te As Te Te As Te As Te Te As Te As Te Te As Te As Te Te As Te As Te Te As Te As Te Te As Te As Te Te As Te As Te Te As Te As Te Te As Te As Te Te As Te As Te Te As Te As Te", "substrate_atoms": 270, "positions_from_the_learned_potential_A": [[-1.21, 12.54, 6.79], [-5.67, 5.7, 6.78], [0.2, 11.83, 7.32], [-7.07, 6.41, 7.33], [-1.31, 11.43, 8.1], [-4.58, 5.27, 8.11], [-5.52, 6.82, 8.08], [-0.91, 9.14, 7.85], [-2.15, 12.97, 8.12], [0.1, 8.23, 8.21], [-1.94, 10.05, 8.2], [-7.11, 6.59, 9.04], [0.25, 11.68, 9.04], [0.87, 8.69, 9.46], [-2.68, 9.57, 9.46], [-5.61, 5.76, 9.53], [-1.25, 12.51, 9.54], [-2.69, 7.86, 10.01], [0.87, 10.39, 10.01], [-4.21, 7.67, 10.9], [-1.67, 9.08, 10.9], [-2.64, 10.59, 10.9], [-3.04, 12.98, 10.95], [-0.03, 9.17, 10.91], [-1.96, 12.05, 10.9], [-4.94, 6.26, 10.9], [0.86, 10.4, 11.8], [-2.68, 7.86, 11.81], [-1.24, 12.52, 12.26], [-5.61, 5.76, 12.28], [-2.67, 9.59, 12.32], [0.87, 8.68, 12.34], [0.26, 11.69, 12.79], [-7.12, 6.57, 12.8], [-1.28, 11.5, 13.7], [-4.61, 5.25, 13.7], [-5.58, 6.77, 13.7], [-0.95, 9.15, 13.7], [-2.13, 13.01, 13.7], [0.14, 8.22, 13.7], [-2.02, 10.1, 13.7], [-7.12, 6.57, 14.6], [0.26, 11.69, 14.61], [0.87, 8.68, 15.06], [-2.67, 9.59, 15.07], [-5.61, 5.76, 15.12], [-1.24, 12.52, 15.13], [-2.68, 7.86, 15.58], [0.86, 10.4, 15.59], [-4.21, 7.66, 16.49], [-1.68, 9.08, 16.49], [-2.64, 10.6, 16.49], [-3.06, 12.99, 16.49], [-0.03, 9.17, 16.49], [-1.97, 12.06, 16.49], [-4.95, 6.27, 16.49], [0.86, 10.4, 17.39], [-2.68, 7.86, 17.4], [-1.24, 12.52, 17.85], [-5.61, 5.76, 17.87], [-2.67, 9.59, 17.92], [0.87, 8.68, 17.93], [0.26, 11.69, 18.38], [-7.12, 6.57, 18.39], [-1.27, 11.51, 19.3], [-4.61, 5.25, 19.32], [-5.57, 6.75, 19.3], [-0.95, 9.16, 19.24], [-2.13, 13.0, 19.29], [0.13, 8.22, 19.28], [-2.01, 10.11, 19.3], [-7.1, 6.54, 20.17], [0.26, 11.69, 20.22], [0.84, 8.68, 20.63], [-2.68, 9.61, 20.66], [-5.62, 5.74, 20.78], [-1.24, 12.5, 20.78], [-2.68, 7.88, 21.12], [0.89, 10.38, 21.19], [-4.17, 7.58, 21.95], [-1.69, 9.12, 22.13], [-2.66, 10.61, 22.16], [-3.05, 12.93, 22.38], [-0.04, 9.16, 22.11], [-2.03, 12.02, 22.04], [-4.91, 6.22, 22.15], [0.98, 10.28, 22.96], [-2.74, 7.92, 22.9], [-2.84, 9.51, 23.61], [0.96, 8.61, 23.48], [3.0, 4.87, 6.79], [-4.84, 13.37, 6.78], [-4.84, 11.83, 7.32], [3.01, 6.41, 7.33], [-6.36, 11.43, 8.1], [-3.75, 12.94, 8.11], [4.56, 6.82, 8.08], [-5.95, 9.14, 7.85], [2.06, 5.3, 8.12], [-4.94, 8.23, 8.21], [-6.98, 10.05, 8.2], [2.97, 6.59, 9.04], [-4.79, 11.68, 9.04], [-4.17, 8.69, 9.46], [-7.72, 9.57, 9.46], [-4.78, 13.43, 9.53], [2.96, 4.85, 9.54], [-7.73, 7.86, 10.01], [-4.17, 10.39, 10.01], [-0.0, 0.01, 10.9], [-6.71, 9.08, 10.9], [1.57, 2.93, 10.9], [1.17, 5.32, 10.95], [-5.07, 9.17, 10.91], [2.25, 4.38, 10.9], [-4.11, 13.93, 10.9], [-4.18, 10.4, 11.8], [-7.72, 7.86, 11.81], [2.97, 4.85, 12.26], [-4.78, 13.42, 12.28], [-7.72, 9.59, 12.32], [-4.17, 8.68, 12.34], [-4.79, 11.69, 12.79], [2.97, 6.57, 12.8], [-6.32, 11.5, 13.7], [-3.78, 12.92, 13.7], [4.5, 6.77, 13.7], [-5.99, 9.15, 13.7], [2.08, 5.34, 13.7], [-4.9, 8.22, 13.7], [-7.06, 10.1, 13.7], [2.97, 6.57, 14.6], [-4.79, 11.69, 14.61], [-4.17, 8.68, 15.06], [-7.72, 9.59, 15.07], [-4.78, 13.42, 15.12], [2.97, 4.85, 15.13], [-7.72, 7.86, 15.58], [-4.18, 10.4, 15.59], [-3.38, 15.33, 16.49], [-6.72, 9.08, 16.49], [1.57, 2.94, 16.49], [1.15, 5.32, 16.49], [-5.07, 9.17, 16.49], [2.24, 4.39, 16.49], [-4.12, 13.93, 16.49], [-4.18, 10.4, 17.39], [-7.72, 7.86, 17.4], [2.97, 4.85, 17.85], [-4.78, 13.42, 17.87], [-7.72, 9.59, 17.92], [-4.17, 8.68, 17.93], [-4.79, 11.69, 18.38], [2.97, 6.57, 18.39], [2.93, 3.84, 19.28], [-3.78, 12.91, 19.29], [4.51, 6.76, 19.29], [-6.0, 9.14, 19.21], [2.08, 5.33, 19.27], [-4.91, 8.22, 19.26], [-7.05, 10.11, 19.27], [2.96, 6.54, 20.15], [-4.81, 11.69, 20.19], [-4.17, 8.68, 20.58], [-7.73, 9.63, 20.63], [-4.79, 13.41, 20.73], [2.95, 4.86, 20.73], [-7.69, 7.87, 21.07], [-4.2, 10.41, 21.18], [-3.33, 15.23, 22.04], [-6.69, 9.15, 21.97], [1.58, 3.01, 22.11], [1.18, 5.39, 22.37], [-5.08, 9.12, 21.96], [2.13, 4.45, 21.98], [-4.02, 13.88, 21.98], [-4.23, 10.19, 22.89], [-7.6, 7.93, 22.79], [-7.7, 9.52, 23.42], [-4.37, 8.56, 23.37], [-2.04, 4.87, 6.79], [-0.63, 5.7, 6.78], [-0.63, 4.17, 7.32], [-2.03, 6.41, 7.33], [-2.15, 3.76, 8.1], [0.46, 5.27, 8.11], [-0.48, 6.82, 8.08], [-1.74, 1.48, 7.85], [-2.98, 5.3, 8.12], [5.14, 8.23, 8.21], [-2.77, 2.39, 8.2], [-2.07, 6.59, 9.04], [-0.58, 4.01, 9.04], [0.04, 1.02, 9.46], [2.36, 9.57, 9.46], [-0.56, 5.76, 9.53], [-2.08, 4.85, 9.54], [2.35, 7.86, 10.01], [0.04, 2.72, 10.01], [0.83, 7.67, 10.9], [3.37, 9.08, 10.9], [-3.47, 2.93, 10.9], [-3.87, 5.32, 10.95], [-0.86, 1.5, 10.91], [-2.79, 4.38, 10.9], [0.1, 6.26, 10.9], [0.03, 2.73, 11.8], [2.36, 7.86, 11.81], [-2.07, 4.85, 12.26], [-0.57, 5.76, 12.28], [2.37, 9.59, 12.32], [0.04, 1.02, 12.34], [-0.58, 4.02, 12.79], [-2.08, 6.57, 12.8], [-2.11, 3.83, 13.7], [0.43, 5.25, 13.7], [-0.54, 6.77, 13.7], [-1.78, 1.49, 13.7], [-2.96, 5.34, 13.7], [5.18, 8.22, 13.7], [-2.85, 2.44, 13.7], [-2.08, 6.57, 14.6], [-0.58, 4.02, 14.61], [0.04, 1.02, 15.06], [2.37, 9.59, 15.07], [-0.57, 5.76, 15.12], [-2.07, 4.85, 15.13], [2.36, 7.86, 15.58], [0.03, 2.73, 15.59], [0.83, 7.66, 16.49], [3.36, 9.08, 16.49], [-3.47, 2.94, 16.49], [-3.89, 5.32, 16.49], [-0.86, 1.51, 16.49], [-2.8, 4.39, 16.49], [0.09, 6.27, 16.49], [0.03, 2.73, 17.39], [2.36, 7.86, 17.4], [-2.07, 4.85, 17.85], [-0.57, 5.76, 17.87], [2.37, 9.59, 17.92], [0.04, 1.02, 17.93], [-0.58, 4.02, 18.38], [-2.08, 6.57, 18.39], [-2.12, 3.84, 19.28], [0.43, 5.25, 19.3], [-0.53, 6.76, 19.3], [-1.75, 1.49, 19.23], [-2.97, 5.33, 19.28], [5.19, 8.21, 19.28], [-2.83, 2.43, 19.27], [-2.07, 6.56, 20.17], [-0.61, 4.03, 20.2], [0.05, 1.01, 20.63], [2.38, 9.56, 20.62], [-0.59, 5.74, 20.73], [-2.12, 4.86, 20.72], [2.33, 7.8, 21.1], [0.02, 2.75, 21.16], [0.79, 7.63, 22.06], [3.43, 9.01, 22.02], [-3.37, 2.88, 22.04], [-4.01, 5.07, 22.72], [-0.83, 1.41, 22.06], [-2.91, 4.39, 21.97], [-0.0, 6.26, 22.15], [0.05, 2.58, 22.88], [2.36, 7.88, 22.79], [2.48, 9.46, 23.43], [0.15, 0.92, 23.38], [-1.25, 1.91, 53.7], [1.18, 1.7, 52.49], [1.04, 8.28, 52.27], [3.66, 8.27, 51.17], [0.86, 4.64, 50.76], [-2.64, 3.34, 50.14], [3.52, 4.8, 49.74], [3.03, 7.36, 48.65], [0.12, 3.66, 48.43], [2.55, 3.48, 47.22], [-3.07, 2.74, 46.17], [-0.66, 2.56, 44.95], [2.32, 6.56, 44.77], [1.81, 9.11, 43.67], [-1.01, 5.44, 43.34], [-1.41, 1.59, 42.61], [1.64, 5.59, 42.28], [1.13, 8.14, 41.18], [-1.76, 4.49, 40.99], [0.66, 4.31, 39.78], [3.99, 8.67, 38.73], [0.54, 0.83, 37.51], [0.43, 7.39, 37.33], [3.01, 7.38, 36.23], [0.19, 3.71, 35.89], [2.58, 10.08, 35.16], [2.84, 3.86, 34.83], [2.33, 6.41, 33.73], [-0.57, 2.75, 33.54], [1.86, 2.58, 32.34], [2.1, 9.5, 31.28], [-1.05, 1.64, 30.02], [1.83, 5.61, 30.17], [1.22, 8.35, 29.07], [-1.8, 4.4, 28.35], [3.85, 8.3, 27.81], [0.92, 4.51, 28.01], [0.23, 7.81, 25.39], [-3.02, 2.6, 25.24], [-0.56, 3.5, 24.87], [-4.34, 4.47, 53.7], [-1.9, 4.26, 52.49], [-2.04, 10.83, 52.27], [0.57, 10.82, 51.17], [-2.22, 7.2, 50.76], [-5.72, 5.89, 50.14], [0.43, 7.35, 49.74], [-0.06, 9.92, 48.65], [-2.96, 6.22, 48.43], [-0.53, 6.04, 47.22], [-6.16, 5.29, 46.17], [-3.74, 5.11, 44.95], [-0.76, 9.12, 44.77], [-1.27, 11.67, 43.67], [-4.09, 8.0, 43.34], [-4.49, 4.14, 42.61], [-1.44, 8.14, 42.28], [-1.95, 10.69, 41.18], [-4.85, 7.04, 40.99], [-2.42, 6.86, 39.78], [0.91, 11.23, 38.73], [-2.55, 3.38, 37.51], [-2.65, 9.94, 37.33], [-0.08, 9.94, 36.23], [-2.9, 6.27, 35.89], [-0.51, 12.63, 35.16], [-0.24, 6.41, 34.83], [-0.76, 8.96, 33.73], [-3.65, 5.31, 33.54], [-1.23, 5.13, 32.34], [-0.98, 12.05, 31.28], [-4.31, 4.48, 29.93], [-1.43, 8.2, 30.18], [-1.88, 10.79, 29.03], [-4.76, 6.74, 28.17], [0.77, 10.79, 27.87], [-2.18, 7.01, 27.91], [-2.39, 10.08, 25.76], [-4.85, 4.11, 24.41], [-1.62, 6.21, 23.74], [-7.42, 7.02, 53.7], [-4.98, 6.81, 52.49], [4.12, 5.72, 52.27], [-2.51, 13.38, 51.17], [-5.31, 9.75, 50.76], [0.45, 0.78, 50.14], [-2.65, 9.91, 49.74], [-3.14, 12.47, 48.65], [-6.04, 8.77, 48.43], [-3.62, 8.59, 47.22], [0.01, 0.18, 46.17], [-6.83, 7.67, 44.95], [-3.85, 11.67, 44.77], [4.89, 6.56, 43.67], [2.08, 2.89, 43.34], [-7.58, 6.7, 42.61], [-4.52, 10.7, 42.28], [4.22, 5.58, 41.18], [1.32, 1.93, 40.99], [-5.51, 9.42, 39.78], [-2.17, 13.78, 38.73], [-5.63, 5.94, 37.51], [3.52, 4.83, 37.33], [-3.16, 12.49, 36.23], [-5.98, 8.82, 35.89], [5.66, 7.52, 35.16], [-3.33, 8.97, 34.83], [-3.84, 11.52, 33.73], [-6.74, 7.87, 33.54], [-4.31, 7.69, 32.34], [5.19, 6.94, 31.28], [-7.5, 6.76, 30.17], [-4.61, 10.48, 29.31], [4.28, 5.69, 28.64], [1.41, 1.99, 28.6], [-2.22, 13.45, 27.78], [-4.94, 10.17, 26.65], [3.51, 4.96, 26.12], [0.76, 1.29, 25.31], [-6.03, 6.92, 24.0]], "relaxed_positions_A": [[-1.21, 12.54, 6.79], [-5.67, 5.7, 6.78], [0.2, 11.83, 7.32], [-7.07, 6.41, 7.33], [-1.31, 11.43, 8.1], [-4.58, 5.27, 8.11], [-5.52, 6.82, 8.08], [-0.91, 9.14, 7.85], [-2.15, 12.97, 8.12], [0.1, 8.23, 8.21], [-1.94, 10.05, 8.2], [-7.11, 6.59, 9.04], [0.25, 11.68, 9.04], [0.87, 8.69, 9.46], [-2.68, 9.57, 9.46], [-5.61, 5.76, 9.53], [-1.25, 12.51, 9.54], [-2.69, 7.86, 10.01], [0.87, 10.39, 10.01], [-4.21, 7.67, 10.9], [-1.67, 9.08, 10.9], [-2.64, 10.59, 10.9], [-3.04, 12.98, 10.95], [-0.03, 9.17, 10.91], [-1.96, 12.05, 10.9], [-4.94, 6.26, 10.9], [0.86, 10.4, 11.8], [-2.68, 7.86, 11.81], [-1.24, 12.52, 12.26], [-5.61, 5.76, 12.28], [-2.67, 9.59, 12.32], [0.87, 8.68, 12.34], [0.26, 11.69, 12.79], [-7.12, 6.57, 12.8], [-1.28, 11.5, 13.7], [-4.61, 5.25, 13.7], [-5.58, 6.77, 13.7], [-0.95, 9.15, 13.7], [-2.13, 13.01, 13.7], [0.14, 8.22, 13.7], [-2.02, 10.1, 13.7], [-7.12, 6.57, 14.6], [0.26, 11.69, 14.61], [0.87, 8.68, 15.06], [-2.67, 9.59, 15.07], [-5.61, 5.76, 15.12], [-1.24, 12.52, 15.13], [-2.68, 7.86, 15.58], [0.86, 10.4, 15.59], [-4.21, 7.66, 16.49], [-1.68, 9.08, 16.49], [-2.64, 10.6, 16.49], [-3.06, 12.99, 16.49], [-0.03, 9.17, 16.49], [-1.97, 12.06, 16.49], [-4.95, 6.27, 16.49], [0.86, 10.4, 17.39], [-2.68, 7.86, 17.4], [-1.24, 12.52, 17.85], [-5.61, 5.76, 17.87], [-2.67, 9.59, 17.92], [0.87, 8.68, 17.93], [0.26, 11.69, 18.38], [-7.12, 6.57, 18.39], [-1.27, 11.49, 19.29], [-4.61, 5.25, 19.3], [-5.57, 6.77, 19.29], [-0.96, 9.16, 19.28], [-2.13, 13.01, 19.28], [0.13, 8.23, 19.29], [-2.03, 10.1, 19.31], [-7.1, 6.56, 20.15], [0.26, 11.69, 20.21], [0.86, 8.69, 20.64], [-2.67, 9.62, 20.7], [-5.6, 5.73, 20.73], [-1.26, 12.53, 20.71], [-2.71, 7.84, 21.18], [0.9, 10.4, 21.22], [-4.26, 7.56, 22.15], [-1.65, 9.12, 22.12], [-2.61, 10.66, 22.19], [-3.25, 12.98, 22.22], [0.0, 9.18, 22.11], [-2.02, 12.17, 22.07], [-5.01, 6.14, 22.17], [1.01, 10.33, 23.0], [-2.68, 7.9, 22.95], [-2.64, 9.54, 23.52], [0.96, 8.63, 23.5], [3.0, 4.87, 6.79], [-4.84, 13.37, 6.78], [-4.84, 11.83, 7.32], [3.01, 6.41, 7.33], [-6.36, 11.43, 8.1], [-3.75, 12.94, 8.11], [4.56, 6.82, 8.08], [-5.95, 9.14, 7.85], [2.06, 5.3, 8.12], [-4.94, 8.23, 8.21], [-6.98, 10.05, 8.2], [2.97, 6.59, 9.04], [-4.79, 11.68, 9.04], [-4.17, 8.69, 9.46], [-7.72, 9.57, 9.46], [-4.78, 13.43, 9.53], [2.96, 4.85, 9.54], [-7.73, 7.86, 10.01], [-4.17, 10.39, 10.01], [-0.0, 0.01, 10.9], [-6.71, 9.08, 10.9], [1.57, 2.93, 10.9], [1.17, 5.32, 10.95], [-5.07, 9.17, 10.91], [2.25, 4.38, 10.9], [-4.11, 13.93, 10.9], [-4.18, 10.4, 11.8], [-7.72, 7.86, 11.81], [2.97, 4.85, 12.26], [-4.78, 13.42, 12.28], [-7.72, 9.59, 12.32], [-4.17, 8.68, 12.34], [-4.79, 11.69, 12.79], [2.97, 6.57, 12.8], [-6.32, 11.5, 13.7], [-3.78, 12.92, 13.7], [4.5, 6.77, 13.7], [-5.99, 9.15, 13.7], [2.08, 5.34, 13.7], [-4.9, 8.22, 13.7], [-7.06, 10.1, 13.7], [2.97, 6.57, 14.6], [-4.79, 11.69, 14.61], [-4.17, 8.68, 15.06], [-7.72, 9.59, 15.07], [-4.78, 13.42, 15.12], [2.97, 4.85, 15.13], [-7.72, 7.86, 15.58], [-4.18, 10.4, 15.59], [-3.38, 15.33, 16.49], [-6.72, 9.08, 16.49], [1.57, 2.94, 16.49], [1.15, 5.32, 16.49], [-5.07, 9.17, 16.49], [2.24, 4.39, 16.49], [-4.12, 13.93, 16.49], [-4.18, 10.4, 17.39], [-7.72, 7.86, 17.4], [2.97, 4.85, 17.85], [-4.78, 13.42, 17.87], [-7.72, 9.59, 17.92], [-4.17, 8.68, 17.93], [-4.79, 11.69, 18.38], [2.97, 6.57, 18.39], [2.93, 3.84, 19.29], [-3.79, 12.92, 19.29], [4.49, 6.76, 19.29], [-6.0, 9.15, 19.28], [2.07, 5.33, 19.27], [-4.9, 8.23, 19.29], [-7.06, 10.11, 19.29], [2.94, 6.53, 20.15], [-4.8, 11.7, 20.2], [-4.18, 8.67, 20.66], [-7.7, 9.6, 20.66], [-4.81, 13.41, 20.73], [2.94, 4.84, 20.75], [-7.73, 7.85, 21.06], [-4.18, 10.43, 21.21], [-3.41, 15.23, 22.01], [-6.68, 9.06, 22.06], [1.61, 2.95, 22.15], [1.19, 5.34, 22.4], [-5.04, 9.1, 22.03], [2.15, 4.4, 22.01], [-4.23, 13.94, 22.07], [-4.2, 10.27, 22.98], [-7.71, 7.8, 22.76], [-7.68, 9.38, 23.49], [-4.19, 8.66, 23.51], [-2.04, 4.87, 6.79], [-0.63, 5.7, 6.78], [-0.63, 4.17, 7.32], [-2.03, 6.41, 7.33], [-2.15, 3.76, 8.1], [0.46, 5.27, 8.11], [-0.48, 6.82, 8.08], [-1.74, 1.48, 7.85], [-2.98, 5.3, 8.12], [5.14, 8.23, 8.21], [-2.77, 2.39, 8.2], [-2.07, 6.59, 9.04], [-0.58, 4.01, 9.04], [0.04, 1.02, 9.46], [2.36, 9.57, 9.46], [-0.56, 5.76, 9.53], [-2.08, 4.85, 9.54], [2.35, 7.86, 10.01], [0.04, 2.72, 10.01], [0.83, 7.67, 10.9], [3.37, 9.08, 10.9], [-3.47, 2.93, 10.9], [-3.87, 5.32, 10.95], [-0.86, 1.5, 10.91], [-2.79, 4.38, 10.9], [0.1, 6.26, 10.9], [0.03, 2.73, 11.8], [2.36, 7.86, 11.81], [-2.07, 4.85, 12.26], [-0.57, 5.76, 12.28], [2.37, 9.59, 12.32], [0.04, 1.02, 12.34], [-0.58, 4.02, 12.79], [-2.08, 6.57, 12.8], [-2.11, 3.83, 13.7], [0.43, 5.25, 13.7], [-0.54, 6.77, 13.7], [-1.78, 1.49, 13.7], [-2.96, 5.34, 13.7], [5.18, 8.22, 13.7], [-2.85, 2.44, 13.7], [-2.08, 6.57, 14.6], [-0.58, 4.02, 14.61], [0.04, 1.02, 15.06], [2.37, 9.59, 15.07], [-0.57, 5.76, 15.12], [-2.07, 4.85, 15.13], [2.36, 7.86, 15.58], [0.03, 2.73, 15.59], [0.83, 7.66, 16.49], [3.36, 9.08, 16.49], [-3.47, 2.94, 16.49], [-3.89, 5.32, 16.49], [-0.86, 1.51, 16.49], [-2.8, 4.39, 16.49], [0.09, 6.27, 16.49], [0.03, 2.73, 17.39], [2.36, 7.86, 17.4], [-2.07, 4.85, 17.85], [-0.57, 5.76, 17.87], [2.37, 9.59, 17.92], [0.04, 1.02, 17.93], [-0.58, 4.02, 18.38], [-2.08, 6.57, 18.39], [-2.11, 3.84, 19.29], [0.42, 5.25, 19.31], [-0.54, 6.77, 19.3], [-1.78, 1.49, 19.25], [-2.97, 5.35, 19.28], [5.17, 8.22, 19.28], [-2.84, 2.44, 19.28], [-2.08, 6.57, 20.19], [-0.6, 4.03, 20.22], [0.03, 1.01, 20.62], [2.4, 9.58, 20.64], [-0.59, 5.75, 20.74], [-2.12, 4.87, 20.74], [2.35, 7.8, 21.12], [0.03, 2.74, 21.2], [0.8, 7.63, 22.07], [3.43, 9.04, 22.04], [-3.34, 2.93, 22.08], [-4.03, 5.07, 22.73], [-0.83, 1.43, 22.05], [-2.86, 4.44, 22.04], [0.02, 6.24, 22.15], [0.09, 2.54, 22.95], [2.36, 7.92, 22.82], [2.5, 9.48, 23.46], [0.11, 0.87, 23.41], [-1.16, 1.82, 54.03], [1.27, 1.6, 52.83], [1.13, 8.18, 52.61], [3.75, 8.17, 51.51], [0.95, 4.54, 51.09], [-2.55, 3.24, 50.47], [3.61, 4.7, 50.08], [3.12, 7.27, 48.99], [0.21, 3.56, 48.77], [2.64, 3.39, 47.56], [-2.98, 2.64, 46.51], [-0.57, 2.46, 45.29], [2.41, 6.47, 45.11], [1.9, 9.01, 44.01], [-0.92, 5.35, 43.68], [-1.32, 1.49, 42.94], [1.74, 5.49, 42.61], [1.22, 8.04, 41.52], [-1.67, 4.39, 41.32], [0.75, 4.21, 40.12], [4.08, 8.57, 39.06], [0.63, 0.73, 37.85], [0.52, 7.29, 37.67], [3.1, 7.28, 36.57], [0.28, 3.61, 36.23], [2.67, 9.98, 35.5], [2.93, 3.76, 35.17], [2.42, 6.31, 34.07], [-0.48, 2.66, 33.88], [1.95, 2.48, 32.67], [2.2, 9.4, 31.62], [-1.12, 1.65, 30.8], [1.93, 5.68, 30.24], [1.5, 8.27, 29.36], [-1.75, 4.65, 28.39], [4.11, 8.69, 28.35], [1.35, 4.79, 27.81], [0.3, 7.82, 25.42], [-2.95, 2.51, 25.33], [-0.51, 3.44, 24.96], [-4.24, 4.37, 54.03], [-1.81, 4.16, 52.83], [-1.95, 10.74, 52.61], [0.66, 10.73, 51.51], [-2.13, 7.1, 51.09], [-5.63, 5.8, 50.47], [0.53, 7.26, 50.08], [0.03, 9.82, 48.99], [-2.87, 6.12, 48.77], [-0.44, 5.94, 47.56], [-6.07, 5.19, 46.51], [-3.65, 5.02, 45.29], [-0.67, 9.02, 45.11], [-1.18, 11.57, 44.01], [-4.0, 7.9, 43.68], [-4.4, 4.05, 42.94], [-1.35, 8.05, 42.61], [-1.86, 10.6, 41.52], [-4.76, 6.94, 41.32], [-2.33, 6.77, 40.12], [1.0, 11.13, 39.06], [-2.46, 3.29, 37.85], [-2.56, 9.85, 37.67], [0.01, 9.84, 36.57], [-2.81, 6.17, 36.23], [-0.42, 12.54, 35.5], [-0.15, 6.32, 35.17], [-0.67, 8.87, 34.07], [-3.56, 5.21, 33.88], [-1.14, 5.04, 32.67], [-0.89, 11.95, 31.62], [-4.13, 4.82, 29.58], [-1.27, 8.22, 30.51], [-1.61, 10.72, 29.45], [-4.56, 7.06, 28.18], [0.61, 10.8, 27.97], [-1.94, 7.29, 28.07], [-2.46, 10.29, 25.62], [-4.7, 4.13, 24.54], [-1.54, 6.15, 23.75], [-7.33, 6.93, 54.03], [-4.89, 6.72, 52.83], [4.21, 5.62, 52.61], [-2.42, 13.28, 51.51], [-5.22, 9.66, 51.09], [0.54, 0.68, 50.47], [-2.56, 9.81, 50.08], [-3.05, 12.38, 48.99], [-5.95, 8.67, 48.77], [-3.53, 8.5, 47.56], [0.1, 0.08, 46.51], [-6.74, 7.57, 45.29], [-3.76, 11.58, 45.11], [4.99, 6.46, 44.01], [2.17, 2.79, 43.68], [-7.49, 6.6, 42.94], [-4.43, 10.6, 42.61], [4.31, 5.49, 41.52], [1.41, 1.83, 41.32], [-5.42, 9.32, 40.12], [-2.08, 13.69, 39.06], [-5.54, 5.84, 37.85], [3.61, 4.74, 37.67], [-3.07, 12.39, 36.57], [-5.89, 8.73, 36.23], [5.75, 7.43, 35.5], [-3.24, 8.87, 35.17], [-3.75, 11.42, 34.07], [-6.65, 7.77, 33.88], [-4.22, 7.59, 32.67], [5.28, 6.84, 31.62], [-7.41, 6.68, 30.53], [-4.71, 10.53, 29.34], [4.51, 5.61, 28.89], [1.92, 2.32, 28.49], [-2.11, 13.56, 28.1], [-5.03, 10.04, 24.89], [3.47, 5.53, 26.44], [0.67, 1.12, 25.37], [-6.82, 5.91, 23.58]], "largest_force_eV_per_A": 0.066}, "notes_on_the_results": {"warnings": ["Alone, the slab of B₄C has states deep in its gap, as a face that isn't fully reconstructed does. Its bare levels, the dipole and the work may therefore be far from a real surface's, and so may the line-up where the crystals hardly bond.", "The joined cell has rearranged, moving an atom of Te in As₂Te₃ by 3.1 Å, and another search could end elsewhere.", "The crystals have begun to react or mix, and the values include that. These atoms have lost at least half of their shortest bonds to their own crystal, and are bonded to the other: 4 As of As₂Te₃ (from Te to B), 2 Te of As₂Te₃ (from As to B) and 1 Te of As₂Te₃ (from As to C).", "Alone, the slab of B₄C has rearranged, moving an atom of B by 2.1 Å. Its bare levels are that slab's, and the work is measured against it.", "The method joins the film to the table's slab again only where under 0.5 J/m² of work is left, so this joined cell is the search's own, and may not be the lowest. A lower one would have a higher work, and could have another line-up and dipole.", "The comparison with measurements had each search's own bare slabs and joined cell, so it doesn't test a work that is found this way.", "The comparison with measurements had no search of the whole zone, and took every spin–orbit shift from r²SCAN, so it doesn't test how the edges of As₂Te₃ are found here."]}, "run_times": ["structure search with the learned potential PET-MAD and D3 (390 atoms): 1,902 s on 16 vCPUs (AMD EPYC).", "r²SCAN+rVV10 potentials and edges of a bulk crystal in our DFT code, 2 runs (10 to 15 atoms): 5 to 6 s each on 16 vCPUs (AMD EPYC).", "HSE06 band edges of a bulk crystal in our DFT code, 2 runs (10 to 15 atoms): 6 to 19 s each on 16 vCPUs (AMD EPYC).", "r²SCAN+rVV10 relaxation of a slab in our DFT code, 7 runs (120 to 390 atoms): 147 to 3,793 s each on 16 vCPUs (AMD EPYC, Intel Xeon).", "r²SCAN+rVV10 single point of a slab in our DFT code, 5 runs (120 to 390 atoms): 36 to 664 s each on 16 vCPUs (AMD EPYC, Intel Xeon).", "r²SCAN+rVV10 single point of the table's slab in our DFT code (270 atoms): 255 s on 16 vCPUs (Intel Xeon).", "HSE06 band edges of B₄C, at listed points and over the zone, in our DFT code (15 atoms): 14 s on 16 vCPUs (AMD EPYC).", "HSE06 band edges of As₂Te₃, at listed points and over the zone, in our DFT code (10 atoms): 22 s on 16 vCPUs (AMD EPYC).", "HSE06 band edges of As₂Te₃ over the zone, without and with spin–orbit coupling, each started from r²SCAN, in our DFT code (10 atoms): 510 s on 16 vCPUs (Intel Xeon)."]}